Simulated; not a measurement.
{"formula": "HfAs8O18", "space_group": "C2/c", "property": "effective masses", "method": {"name": "r²SCAN without spin–orbit coupling or phonons, as the bare bands' conductivity masses, averaged over each edge's carriers at 300 K", "program": "The DFT code and BoltzTraP2 26.3.1", "known_error": "In our tests against HSE06 with spin–orbit coupling, r²SCAN's mean masses were 8% off for the electrons of 12 semiconductors and 13% off for the holes of nine, which were mostly too light."}, "notes": ["A carrier's mass is the harmonic mean over directions.", "The distance to the next band is the least at one k-point, among the states within 0.1 eV of the edge.", "Coordinates of k are in the reciprocal axes of the conventional cell.", "The remaining notes are on the crystal's structure and ground state.", "The gap in r²SCAN is typically 20 to 30% too narrow, by our tests."], "values": {"electron_mass_mₑ": 2.0, "electron_masses_by_direction_mₑ": {"along b": 0.88, "along c": 2.7, "normal to the bc plane": 48}, "electron_density_of_states_mass_mₑ": 3.2, "effective_density_of_conduction_states_at_300_K_per_cm3": 1.4e+20, "conduction_bottom_at": "near k = (0, 0.5, 0)", "distance_to_the_next_conduction_band_eV": 0.0, "hole_mass_mₑ": 2.3, "hole_masses_by_direction_mₑ": {"at 20° from c": 1.6, "at 20° from the normal to the bc plane": 2.5, "along b": 3.7}, "hole_density_of_states_mass_mₑ": 2.3, "effective_density_of_valence_states_at_300_K_per_cm3": 8.5e+19, "valence_top_at": "Γ", "distance_to_the_next_valence_band_eV": 0.0}, "structure": {"cell": {"a": 17.928, "b": 4.88, "c": 17.132, "beta": 98.29}, "sites": [["Hf", "4e", 0, 0.2089, 0.25], ["As", "8f", 0.0029, 0.284, 0.6007], ["As", "8f", 0.125, 0.3014, 0.4823], ["As", "8f", 0.1425, 0.2919, 0.7741], ["As", "8f", 0.1953, 0.3327, 0.1364], ["O", "8f", 0.0355, 0.0245, 0.8559], ["O", "8f", 0.0458, 0.4593, 0.1542], ["O", "8f", 0.0672, 0.1385, 0.5476], ["O", "8f", 0.0687, 0.3878, 0.9718], ["O", "8f", 0.0898, 0.4639, 0.3072], ["O", "8f", 0.0984, 0.0259, 0.7276], ["O", "8f", 0.1955, 0.4354, 0.5558], ["O", "8f", 0.2021, 0.1931, 0.8572], ["O", "8f", 0.206, 0.4108, 0.7153]], "relaxed_in": "r²SCAN", "starting_structure": "a guess, made by putting other elements into another crystal's structure, and relaxing or resizing it with learned potentials"}, "ground_state": {"method": "r²SCAN", "program": "dft", "energy_above_hull_meV_per_atom": 0, "magnetic_order": "none"}, "run_times": {"this_property": ["r²SCAN single point with band energies, 6 runs (54 atoms, 15 k-points): from 31 s (bands at 28 k-points) to 3.2 min (bands at 320 k-points) on 16 vCPUs, summing to 13 min.", "BoltzTraP2, band interpolation and Boltzmann transport (54 atoms, 10 bands, 560 irreducible k-points): 16 s on 4 vCPUs (AMD EPYC).", "Together these used 3.5 vCPU-hours."]}}